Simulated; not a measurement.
{"reaction": "Ir(acac)(cod) + AlCl3 → Ir(cod)Cl + Al(acac)Cl2", "what": "Exchange of ligands in the gas: acac on Ir changes places with Cl on the Al of AlCl3.", "abbreviations": {"acac": "acetylacetonate, C5H7O2", "cod": "1,5-cyclooctadiene, C8H12"}, "about": "One reaction of two uncharged molecules in the gas. The first is a precursor for atomic layer or chemical vapour deposition, a fragment of one or the product of its earlier exchanges, and the other a co-reactant, etchant, by-product or radical that it may meet. Such reactions run where doses overlap, and are only analogues of those on a surface. The reaction was listed by rule, so the same pair may react faster in another way, and its molecules may never have been made. Each is taken as a monomer, though some, such as BH3 and many of Al's, dimerise. Formulas show which atoms are joined, and no multiple bonds.", "method": {"program": "PySCF 2.15.1, in Gaussian basis sets with density fitting. Elements beyond Kr have scalar-relativistic core potentials, and lighter ones no relativity.", "search": "The learned potential OrbMol-v2 searched each molecule's shapes, conformers and spins. It sought the path from random guesses with the bonds half made, and by drawing the free molecules together, and followed each saddle down on both sides. Isomers of one complex are taken to interconvert freely.", "structures": "The lowest few forms of each molecule and the lowest path's saddles were relaxed in ωB97X-D3(BJ), in def2-TZVP with def2-SVP on C and H. So were that path's intermediates, and the reactants' complex and the deepest one where the potential binds them by over 34 kJ/mol, in one whole spin. That functional also gave the harmonic vibrations (by finite differences), the dipoles, the Mayer bond orders and the Hirshfeld charges, whose free atoms are spherical, spin-restricted Hartree–Fock ones.", "energies": "Single points on those structures in def2-TZVPD, with no counterpoise correction. ωB97M-V is the main method, and each molecule has the spin that is lowest in it. Open shells are unrestricted, and so is a singlet saddle, pair's complex or molecule with a partly filled d shell, where ωB97X-D3(BJ) finds that lower. Those states were tested for stability only in that functional, from which the others start. The d⁰ molecules of Cr, Ru and Os were tested too, unless a doubt says otherwise, but are taken as open shells only where all four functionals prefer that by 8 kJ/mol or more, since exact exchange favours it. Other singlet molecules are restricted and untested. r²SCAN has no exact exchange, and usually puts barriers too low. Spin–orbit coupling is left out, but for the levels of free O, OH and halogen atoms, which are from separate first-order PBE0 runs in our DFT code.", "thermal_terms": "Ideal gases at 1 bar, of rigid rotors with unscaled harmonic vibrations, each in one conformer. The entropy of modes under about 100 cm⁻¹ is damped by Grimme's formula. All the methods share these terms.", "rates": "Transition-state theory from the free reactants over each saddle, with Eckart's tunnelling. That is in series with their meeting, as hard spheres 5 Å across, and with the products' parting, by detailed balance with such a meeting (or for a single product, with its falling apart at kT/h). They're forward rates, in the limit of high pressure, with any complex in a steady state. An error of 10 kJ/mol changes one eightfold at 300 °C. The shared entropies' error can be tenfold too, and isn't in the spread."}, "known_errors": ["Against measurements on small molecules, ωB97M-V missed three of our five marks. Its reaction enthalpies are off by 7 kJ/mol on average (8%) in 27 cases with no transition metal, which passed, and by 20 (24%) in 14 with one, which missed. Its 16 rates of abstraction are off threefold on average, which passed. Its 12 other rates are off twentyfold, and their changes between like cases by 106%, which missed. The worst are its only two of transition metals: Ti(NMe2)4 with NH3 is ten million times too slow, for no known reason, and Fe(CO)4 with H2, which changes spin, 20,000 times too fast. Its 20 activation energies are off by 7 kJ/mol (42%), which missed. In that order CCSD(T), which lacks that Ti case, is off by 6%, 16%, elevenfold, eightfold and 21%. Four more cases have no calculated rate. Nearly all the rates are of silanes and germanes, and none is of Mo, W, Ru, Rh or Ir, nor of an exchange between centres, a silylation, an addition to an oxo or a transfer of O.", "In 47 random cases with a rate, most of them small, a separate search from other random starts gave one over ten times higher in 1 (2%), by 300,000 times, and over ten times lower in 2.", "DFT refines only the potential's lowest saddle for a stage, unless that fails. "], "molecules": {"Ir(acac)(cod)": {"spin": "singlet", "reacting_bonds": ["Ir–O 2.06 Å, order 0.44; summed over that group's 2 donor atoms, 0.87"], "charges_e": ["Ir +0.20"], "dipole_D": 1.87, "symmetry_number": 2}, "AlCl3": {"spin": "singlet", "reacting_bonds": ["Al–Cl 2.07 Å, order 1.27"], "charges_e": ["Al +0.54"], "dipole_D": 0.0, "symmetry_number": 6}, "Ir(cod)Cl": {"spin": "singlet", "reacting_bonds": ["Ir–Cl 2.29 Å, order 0.84"], "charges_e": ["Ir +0.24"], "dipole_D": 4.66, "symmetry_number": 1}, "Al(acac)Cl2": {"spin": "singlet", "reacting_bonds": ["Al–O 1.80 Å, order 0.78; summed over that group's 2 donor atoms, 1.56"], "charges_e": ["Al +0.47"], "dipole_D": 7.4, "symmetry_number": 2}}, "reaction_enthalpy_at_298_K_kJ_mol": {"ωB97M-V": -66.4, "PW6B95-D3(BJ)": -76.6, "PBE0-D3(BJ)": -73.8, "r²SCAN-D4": -70.1, "range": "10.2 kJ/mol, 14% of their mean size", "signs": "agree"}, "of_which_zero_point_kJ_mol": 0.3, "reaction_entropy_at_298_K_J_mol_K": 20.9, "ωB97M-V_reaction_free_energy_at_1_bar_kJ_mol": {"100 °C": -74.0, "200 °C": -75.9, "300 °C": -77.8, "400 °C": -79.6}, "paths": [{"whole_spin": "singlet", "tries": 312, "path": "The lowest found. A lower one may exist.", "stages": [{"imaginary_mode_cm-1": "229i", "enthalpy_over_the_free_reactants_at_298_K_kJ_mol": {"ωB97M-V": -24.2, "PW6B95-D3(BJ)": -23.3, "PBE0-D3(BJ)": -17.1, "r²SCAN-D4": -13.4, "range": "10.8 kJ/mol, 55% of their mean size", "signs": "agree"}, "of_which_zero_point_kJ_mol": 0.6, "entropy_at_298_K_J_mol_K": -180.4, "parting": ["Ir–O 2.10 Å, order 0.33; summed over that group's 2 donor atoms, 0.48", "Al–Cl 2.17 Å, order 0.95"], "forming": ["Ir–Cl 2.61 Å, order 0.27", "Al–O 2.20 Å, order 0.34; summed over that group's 2 donor atoms, 0.37"], "other_bonds_between_the_two": ["C–Al 2.35 Å, order 0.37", "C–Al 2.45 Å, order 0.14"], "charge_on_the_first_reactants_atoms_e": 0.27, "structure_Å": "Ir 0.00 0.00 0.00; C -4.31 0.92 0.34; H -4.07 1.70 1.08; H -4.92 1.34 -0.47; H -4.87 0.11 0.82; C -3.03 0.36 -0.22; O -1.99 0.53 0.45; C -3.14 -0.38 -1.46; H -4.16 -0.58 -1.78; C -2.12 -1.20 -2.01; C -2.39 -2.45 -2.78; H -2.17 -2.25 -3.84; H -1.69 -3.22 -2.43; H -3.43 -2.79 -2.67; O -0.91 -0.76 -1.99; C -0.04 -1.13 1.71; H -1.07 -1.28 2.06; C 0.52 0.19 1.97; H -0.13 0.90 2.49; C 2.02 0.39 2.23; H 2.16 1.21 2.96; H 2.44 -0.51 2.71; C 2.76 0.73 0.93; H 3.82 0.42 0.97; H 2.76 1.82 0.79; C 2.07 0.13 -0.29; H 2.27 0.66 -1.22; C 1.66 -1.22 -0.40; H 1.54 -1.61 -1.42; C 1.95 -2.27 0.68; H 2.87 -1.99 1.21; H 2.17 -3.23 0.19; C 0.77 -2.41 1.65; H 0.10 -3.21 1.29; H 1.11 -2.72 2.65; Al -1.80 1.15 -2.64; Cl -1.59 0.57 -4.67; Cl -3.29 2.68 -2.52; Cl -0.10 2.04 -1.62"}, {"saddle_between": "an intermediate with both the old and the new bonds and the products' complex, by descents in DFT", "imaginary_mode_cm-1": "55i", "enthalpy_over_the_free_reactants_at_298_K_kJ_mol": {"ωB97M-V": -136.6, "PW6B95-D3(BJ)": -144.0, "PBE0-D3(BJ)": -134.1, "r²SCAN-D4": -129.9, "range": "14.1 kJ/mol, 10% of their mean size", "signs": "agree"}, "of_which_zero_point_kJ_mol": 3.6, "entropy_at_298_K_J_mol_K": -192.8, "parting": ["Ir–O 2.25 Å, order 0.11", "Al–Cl 2.43 Å, order 0.56"], "forming": ["Ir–Cl 2.38 Å, order 0.53", "Al–O 1.86 Å, order 0.62; summed over that group's 2 donor atoms, 1.27"], "other_bonds_between_the_two": ["Ir–Cl 3.02 Å, order 0.15"], "charge_on_the_first_reactants_atoms_e": 0.25, "structure_Å": "Ir 0.00 0.00 0.00; C -6.30 0.13 1.10; H -6.69 1.07 1.52; H -6.66 0.07 0.06; H -6.69 -0.72 1.69; C -4.80 0.20 1.10; O -4.28 1.01 0.30; C -4.04 -0.63 1.97; H -4.57 -1.27 2.68; C -2.67 -0.73 1.87; C -1.87 -1.71 2.67; H -1.81 -2.67 2.13; H -2.36 -1.90 3.64; H -0.85 -1.33 2.82; O -2.00 0.03 1.04; C 2.00 -0.15 0.45; H 2.27 0.63 1.18; C 1.83 0.29 -0.91; H 1.98 1.36 -1.09; C 2.10 -0.62 -2.11; H 2.53 -0.02 -2.93; H 2.87 -1.37 -1.85; C 0.80 -1.29 -2.58; H 0.30 -0.64 -3.31; H 1.00 -2.25 -3.10; C -0.16 -1.51 -1.43; H -1.22 -1.57 -1.73; C 0.17 -2.09 -0.18; H -0.65 -2.58 0.36; C 1.56 -2.62 0.16; H 1.47 -3.51 0.80; H 2.05 -2.97 -0.76; C 2.41 -1.55 0.86; H 2.27 -1.63 1.95; H 3.49 -1.71 0.67; Al -2.51 1.69 0.38; Cl -2.03 1.45 -1.70; Cl -3.16 3.43 1.42; Cl -0.19 2.19 0.91"}], "lowest_complexes_found": [{"what": "the products' complex", "enthalpy_over_the_free_reactants_at_298_K_kJ_mol": {"ωB97M-V": -185.1, "PW6B95-D3(BJ)": -198.6, "PBE0-D3(BJ)": -187.7, "r²SCAN-D4": -180.8, "range": "17.8 kJ/mol, 9% of their mean size", "signs": "agree"}, "entropy_at_298_K_J_mol_K": -184.6, "parting": ["Ir–O 3.42 Å, order 0.00", "Al–Cl 2.38 Å, order 0.59"], "forming": ["Ir–Cl 2.36 Å, order 0.54", "Al–O 1.85 Å, order 0.74; summed over that group's 2 donor atoms, 1.47"], "other_bonds_between_the_two": ["Ir–Al 2.66 Å, order 0.29", "Ir–Cl 2.37 Å, order 0.54"], "charge_on_the_first_reactants_atoms_e": 0.18}, {"what": "an intermediate with both the old and the new bonds", "enthalpy_over_the_free_reactants_at_298_K_kJ_mol": {"ωB97M-V": -145.3, "PW6B95-D3(BJ)": -150.2, "PBE0-D3(BJ)": -141.9, "r²SCAN-D4": -136.4, "range": "13.8 kJ/mol, 10% of their mean size", "signs": "agree"}, "entropy_at_298_K_J_mol_K": -180.1, "parting": ["Ir–O 2.17 Å, order 0.17", "Al–Cl 2.43 Å, order 0.54"], "forming": ["Ir–Cl 2.36 Å, order 0.55", "Al–O 1.88 Å, order 0.60; summed over that group's 2 donor atoms, 1.23"], "charge_on_the_first_reactants_atoms_e": 0.3}]}], "rates": {"°C": [100, 200, 300, 400], "log10_rate_constant_cm3_per_molecule_and_s": {"ωB97M-V": [-12.6, -13.2, -13.6, -13.8], "PW6B95-D3(BJ)": [-12.7, -13.3, -13.7, -13.9], "PBE0-D3(BJ)": [-13.6, -14.0, -14.2, -14.4], "r²SCAN-D4": [-14.1, -14.4, -14.6, -14.7], "range": [1.5, 1.2, 1.0, 0.9]}, "ωB97M-V_log10_chance_per_collision": [-2.9, -3.6, -4.0, -4.3], "ωB97M-V_limited_at_300_°C_by": "a saddle", "ωB97M-V_tunnelling_factor_at_the_highest_saddle": [1.0, 1.0, 1.0, 1.0]}, "doubts": ["Some of these results are doubtful; see the notes after them."], "notes_on_the_results": {"doubts": ["DFT didn't confirm the potential's lowest saddle for a stage of the singlet path, so the one given is from its next, which was up to 39 kJ/mol higher.", "Its highest saddle lies below the free reactants in electronic energy, where transition-state theory overstates the rate. No barrier was sought on the way into the complex before it."]}, "run_times": ["search over shapes, conformers and spins, with the learned potential OrbMol-v2 (35 atoms): 185 s on 16 vCPUs (AMD EPYC).", "ωB97X-D3(BJ) relaxations and vibrations, and single points in four functionals, in PySCF (35 atoms): 6,619 s on 16 vCPUs (AMD EPYC).", "search over shapes, conformers and spins, with the learned potential OrbMol-v2, 3 runs (4 to 22 atoms): 13 to 49 s each on 4 vCPUs (AMD EPYC, Intel Xeon).", "ωB97X-D3(BJ) relaxations and vibrations, and single points in four functionals, in PySCF (4 atoms): 68 s on 4 vCPUs (AMD EPYC).", "ωB97X-D3(BJ) relaxations and vibrations, and single points in four functionals, in PySCF, 2 runs (17 to 22 atoms): 1,246 to 1,727 s each on 8 vCPUs (AMD EPYC).", "search for a reaction's path, with the learned potential OrbMol-v2, 2 runs (39 atoms): 1,929 to 5,923 s each on 16 vCPUs (AMD EPYC, Intel Xeon).", "ωB97X-D3(BJ) saddle search and vibrations, and single points in four functionals, in PySCF, 2 runs (39 atoms): 10,017 to 34,920 s each on 32 vCPUs (AMD EPYC, Intel Xeon).", "ωB97X-D3(BJ) descents from a saddle, in PySCF (39 atoms): 10,211 s on 32 vCPUs (AMD EPYC).", "ωB97X-D3(BJ) relaxation of a complex, its vibrations, and single points in four functionals, in PySCF, 3 runs (39 atoms): 14,652 to 16,125 s each on 32 vCPUs (AMD EPYC, Intel Xeon)."]}